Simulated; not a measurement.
{"material": "One layer of MoS₂ on one polar layer of CuInP₂S₆, in both of its polarities", "series": ["One layer of a semiconductor on one of CuInP₂S₆: the semiconductor, and with it the polar layer's strain changes", "One layer of MoS₂ on one polar layer: the polar layer, and with it that layer's strain changes"], "method": "Plane-wave PAW DFT in VASP, with static nuclei and a dipole correction, for a free-standing stack. It's relaxed in r²SCAN+rVV10 at 600 eV and 6×6 k-points, and again in each of rev-vdW-DF2 and optB86b-vdW, on that method's own lattice. The cell has 2×2 of the semiconductor, on its own lattice, over 1×1 of the polar layer, which is strained to fit it. Their lattices are 0° apart. HSE06-D3(BJ) gives single points on the r²SCAN+rVV10 structures, at 450 eV and 3×3 k-points. Levels are generalised Kohn–Sham ones, on the mesh and the lines of symmetry, or for HSE06 on its mesh and at the main method's edges and valleys. Spin–orbit coupling is left out unless it's named, and starts with spin were tried in r²SCAN+rVV10. Each layer's type of structure is assumed, and it may never have been made in that form. In each polarity, every registry in which the layers share a threefold axis was roughly relaxed in rev-vdW-DF2, with the semiconductor as it is and turned by 60°, and all methods take the lowest. No lower symmetry was tried. The FFT grids are set by hand, so that compared runs share them, and VASP warns wherever one is under its accurate size.", "definitions": "The binding energy is against the layers alone on the same lattice, per area of one interface, and a spacing is between the facing planes of atoms. The potential's step is the electrostatic potential in the vacuum above less that below, and so is positive where the dipole points up. An electron's vacuum level is that much higher below than above. The polarisation is the dipole per area, which is ε₀ times the step. The moved electrons are those that cross the middle of a gap as the layers are put together. A layer's edge is its highest filled or lowest empty state that lies mostly on its atoms, and is null if under 70% of that state does, if it may be a nearly free state, if the filled and empty bands cross, or if none was among the calculated bands.", "known_errors": ["These junctions weren't checked against measurements. The polar layer's strain moves its band edges, and a real junction would have a moiré in its place.", "These methods' gaps, HSE06's included, are usually under a free layer's quasiparticle gap, so they can close the gap, and move charge across it, where a real junction wouldn't."], "doubts": ["HSE06-D3(BJ)'s energy between the polarities is probably too large. In the first four junctions with Cu it was about twice r²SCAN+rVV10's, and nearly all from D3's pairwise term."], "layers_from_the_bottom": [{"layer": "CuInP₂S₆", "structure": "of CuInP₂S₆'s type", "r²SCAN+rVV10": {"own_lattice_constant_A": 6.087, "strain_percent": 4.2, "size_of_its_own_step_V": 0.505}}, {"layer": "MoS₂", "structure": "trigonal prismatic (H)", "r²SCAN+rVV10": {"own_lattice_constant_A": 3.171, "strain_percent": 0.0, "size_of_its_own_step_V": 0.0}}], "polarities": {"its dipole towards the semiconductor, which lies on its side with the Cu": {"binding_energy_meV_per_A2": {"r²SCAN+rVV10": 17.15}, "spacing_A": {"r²SCAN+rVV10": 3.29, "rev-vdW-DF2": 3.24, "optB86b-vdW": 3.24}, "potential's_step_V": {"r²SCAN+rVV10": 0.453, "rev-vdW-DF2": 0.36, "optB86b-vdW": 0.369, "HSE06-D3(BJ)": 0.495}, "electrons_moved_up_to_the_semiconductor_1e12_per_cm2": {"r²SCAN+rVV10": [2.15]}, "gap_eV": {"r²SCAN+rVV10": 1.571, "rev-vdW-DF2": 1.309, "rev-vdW-DF2 with spin–orbit coupling": 1.236, "optB86b-vdW": 1.326, "HSE06": 2.084}, "valence_and_conduction_edges_against_the_vacuum_above_eV": {"r²SCAN+rVV10": [-6.117, -4.546], "rev-vdW-DF2": [-6.168, -4.859], "rev-vdW-DF2 with spin–orbit coupling": [-6.095, -4.858], "optB86b-vdW": [-6.119, -4.793], "HSE06": [-6.369, -4.285]}, "their_places_in_the_common_cell's_folded_zone": {"r²SCAN+rVV10": ["0.06 of the way from Γ to K, with 6% and 94% on the layers from the bottom", "Γ, with 96% and 4% on the layers from the bottom"], "rev-vdW-DF2 with spin–orbit coupling": ["K, with 0% and 100% on the layers from the bottom", "Γ, with 94% and 6% on the layers from the bottom"], "HSE06": ["Γ, with 4% and 96% on the layers from the bottom", "Γ, with 97% and 3% on the layers from the bottom"]}, "alignment": {"r²SCAN+rVV10": "staggered, with the valence edge on the semiconductor and the conduction edge on the polar layer", "rev-vdW-DF2": "staggered, with the valence edge on the semiconductor and the conduction edge on the polar layer", "rev-vdW-DF2 with spin–orbit coupling": "staggered, with the valence edge on the semiconductor and the conduction edge on the polar layer", "optB86b-vdW": "staggered, with the valence edge on the semiconductor and the conduction edge on the polar layer", "HSE06": "staggered, with the valence edge on the semiconductor and the conduction edge on the polar layer"}, "semiconductor's_valence_and_conduction_edges_over_the_polar_layer's_eV": {"r²SCAN+rVV10": [0.135, 0.162], "rev-vdW-DF2": [0.063, 0.449], "rev-vdW-DF2 with spin–orbit coupling": [0.126, 0.443], "optB86b-vdW": [0.066, 0.439], "HSE06": [0.327, 0.073]}, "semiconductor's_edges_against_the_vacuum_below_the_polar_layer_eV": {"r²SCAN+rVV10": [-6.569, -4.836], "rev-vdW-DF2": [-6.528, -4.77], "rev-vdW-DF2 with spin–orbit coupling": [-6.454, -4.774], "optB86b-vdW": [-6.488, -4.723], "HSE06": [-6.864, -4.707]}}, "its dipole away from the semiconductor, which lies on its side without the Cu": {"binding_energy_meV_per_A2": {"r²SCAN+rVV10": 15.45}, "spacing_A": {"r²SCAN+rVV10": 3.32, "rev-vdW-DF2": 3.25, "optB86b-vdW": 3.26}, "potential's_step_V": {"r²SCAN+rVV10": -0.529, "rev-vdW-DF2": -0.461, "optB86b-vdW": -0.457, "HSE06-D3(BJ)": -0.516}, "electrons_moved_up_to_the_semiconductor_1e12_per_cm2": {"r²SCAN+rVV10": [0.83]}, "gap_eV": {"r²SCAN+rVV10": 1.057, "rev-vdW-DF2": 0.859, "rev-vdW-DF2 with spin–orbit coupling": 0.787, "optB86b-vdW": 0.875, "HSE06": 1.547}, "valence_and_conduction_edges_against_the_vacuum_above_eV": {"r²SCAN+rVV10": [-6.116, -5.059], "rev-vdW-DF2": [-6.168, -5.308], "rev-vdW-DF2 with spin–orbit coupling": [-6.094, -5.307], "optB86b-vdW": [-6.119, -5.243], "HSE06": [-6.368, -4.82]}, "their_places_in_the_common_cell's_folded_zone": {"r²SCAN+rVV10": ["Γ, with 5% and 95% on the layers from the bottom", "Γ, with 97% and 3% on the layers from the bottom"], "rev-vdW-DF2 with spin–orbit coupling": ["K, with 0% and 100% on the layers from the bottom", "Γ, with 95% and 5% on the layers from the bottom"], "HSE06": ["Γ, with 4% and 96% on the layers from the bottom", "Γ, with 98% and 2% on the layers from the bottom"]}, "alignment": {"r²SCAN+rVV10": "staggered, with the valence edge on the semiconductor and the conduction edge on the polar layer", "rev-vdW-DF2": "staggered, with the valence edge on the semiconductor and the conduction edge on the polar layer", "rev-vdW-DF2 with spin–orbit coupling": "staggered, with the valence edge on the semiconductor and the conduction edge on the polar layer", "optB86b-vdW": "staggered, with the valence edge on the semiconductor and the conduction edge on the polar layer", "HSE06": "staggered, with the valence edge on the semiconductor and the conduction edge on the polar layer"}, "semiconductor's_valence_and_conduction_edges_over_the_polar_layer's_eV": {"r²SCAN+rVV10": [0.581, 0.675], "rev-vdW-DF2": [0.432, 0.899], "rev-vdW-DF2 with spin–orbit coupling": [0.493, 0.893], "optB86b-vdW": [0.437, 0.89], "HSE06": [0.808, 0.608]}, "semiconductor's_edges_against_the_vacuum_below_the_polar_layer_eV": {"r²SCAN+rVV10": [-5.586, -3.854], "rev-vdW-DF2": [-5.707, -3.949], "rev-vdW-DF2 with spin–orbit coupling": [-5.634, -3.954], "optB86b-vdW": [-5.662, -3.897], "HSE06": [-5.851, -3.696]}}}, "changes_as_the_dipole_turns_towards_the_semiconductor": {"energy_meV_per_A2": {"r²SCAN+rVV10": -1.7, "rev-vdW-DF2": -1.53, "optB86b-vdW": -1.57, "HSE06-D3(BJ)": -3.83}, "methods_agree_on_the_lower_polarity": "yes", "potential's_step_V": {"r²SCAN+rVV10": 0.982, "rev-vdW-DF2": 0.821, "optB86b-vdW": 0.827, "HSE06-D3(BJ)": 1.011}, "mean_electrostatic_potential_at_the_semiconductor's_atoms_over_the_polar_layer's_V": {"r²SCAN+rVV10": 0.481, "rev-vdW-DF2": 0.395, "rev-vdW-DF2 with spin–orbit coupling": 0.395, "optB86b-vdW": 0.399, "HSE06": 0.501}, "semiconductor's_valence_edge_over_the_polar_layer's_eV": {"r²SCAN+rVV10": -0.446, "rev-vdW-DF2": -0.369, "rev-vdW-DF2 with spin–orbit coupling": -0.367, "optB86b-vdW": -0.371, "HSE06": -0.481, "methods_agree_on_the_sign": "yes"}, "semiconductor's_conduction_edge_over_the_polar_layer's_eV": {"r²SCAN+rVV10": -0.513, "rev-vdW-DF2": -0.45, "rev-vdW-DF2 with spin–orbit coupling": -0.449, "optB86b-vdW": -0.451, "HSE06": -0.535, "methods_agree_on_the_sign": "yes"}}, "r²SCAN+rVV10_structure_with_the_dipole_towards_the_semiconductor": {"cell_A": [[5.4927, -3.1712, 0.0], [5.4927, 3.1712, 0.0], [0.0, 0.0, 24.0]], "fractional_positions": {"Cu": "0.0000 0.0000 0.4256", "In": "0.3333 0.3333 0.3574", "P": "0.6667 0.6667 0.4113; 0.6667 0.6667 0.3189", "S": "0.6504 0.9889 0.4355; 0.3592 0.9774 0.2973; 0.3608 0.6504 0.4355; 0.6635 0.3592 0.2973; 0.9889 0.3608 0.4355; 0.9774 0.6635 0.2973; 0.1680 0.1652 0.5728; 0.1673 0.1661 0.7027; 0.1652 0.6668 0.5728; 0.1661 0.6666 0.7027; 0.6668 0.1680 0.5728; 0.6666 0.1673 0.7027; 0.6667 0.6667 0.5727; 0.6667 0.6667 0.7026", "Mo": "0.0000 0.0000 0.6378; 0.9999 0.4994 0.6377; 0.5007 0.9999 0.6377; 0.4994 0.5007 0.6377"}}, "run_times": ["r²SCAN+rVV10 relaxation in VASP, 2 runs (3 atoms): 91 to 117 s each on 8 vCPUs (AMD EPYC).", "r²SCAN+rVV10 relaxation in VASP, 3 runs (10 atoms): 781 to 1,347 s each on 16 vCPUs (AMD EPYC).", "rev-vdW-DF2 relaxation in VASP, 2 runs (3 to 10 atoms): 71 to 814 s each on 8 vCPUs (AMD EPYC).", "rev-vdW-DF2 relaxation in VASP (10 atoms): 804 s on 16 vCPUs (AMD EPYC).", "rev-vdW-DF2 relaxation in VASP, 14 runs (22 atoms): 269 to 1,054 s each on 32 vCPUs (AMD EPYC, Intel Xeon).", "r²SCAN+rVV10 relaxation in VASP, 2 runs (22 atoms): 599 to 1,846 s each on 32 vCPUs (AMD EPYC).", "r²SCAN+rVV10 single point and bands in VASP, 2 runs (22 atoms): 1,114 to 1,276 s each on 32 vCPUs (AMD EPYC, Intel Xeon).", "r²SCAN+rVV10 single points in VASP (12 atoms): 753 s on 16 vCPUs (AMD EPYC).", "rev-vdW-DF2 single point and bands in VASP, 2 runs (22 atoms): 742 to 854 s each on 32 vCPUs (AMD EPYC, Intel Xeon).", "single point and bands in VASP, with no result as it stopped with an error, 2 runs: 6,665 to 6,768 s each on 32 vCPUs (AMD EPYC).", "single point and bands in VASP, with no result as it ran out of memory, 2 runs: 3,188 to 3,519 s each on 32 vCPUs (AMD EPYC).", "rev-vdW-DF2 single point and bands with spin–orbit coupling in VASP, 2 runs (22 atoms): 3,132 to 3,564 s each on 60 vCPUs (AMD EPYC, Intel Xeon).", "rev-vdW-DF2 single points in VASP (12 atoms): 377 s on 8 vCPUs (AMD EPYC).", "optB86b-vdW relaxation in VASP, 2 runs (3 to 10 atoms): 59 to 834 s each on 8 vCPUs (AMD EPYC).", "optB86b-vdW relaxation in VASP (10 atoms): 1,199 s on 16 vCPUs (AMD EPYC).", "optB86b-vdW relaxation in VASP, 2 runs (22 atoms): 821 to 836 s each on 32 vCPUs (AMD EPYC).", "optB86b-vdW single point and bands in VASP, 2 runs (22 atoms): 615 to 871 s each on 32 vCPUs (AMD EPYC, Intel Xeon).", "optB86b-vdW single points in VASP (12 atoms): 343 s on 8 vCPUs (AMD EPYC).", "r²SCAN+rVV10 single points with spin in VASP, 2 runs (22 atoms): 1,834 to 2,102 s each on 32 vCPUs (AMD EPYC).", "r²SCAN+rVV10 single points of the layers, together and alone, in VASP, 2 runs (22 atoms): 677 to 1,375 s each on 32 vCPUs (AMD EPYC).", "HSE06-D3(BJ) single point in VASP, 2 runs (22 atoms): 662 to 1,459 s each on 32 vCPUs (AMD EPYC)."]}